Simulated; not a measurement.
{"series": "Core-level shifts of the host's atoms around an interstitial guest next to a vacancy of N in wurtzite GaN", "what_changes": "the guest and the charge, and with them at times the shape or the kind of site", "about": "These values are gathered from the members' own records, and the series may have further members that aren't given here. A pair of members is compared in the methods that have both. The methods disagree on it if two put it in opposite orders, each by more than any stated margin, and it's otherwise too close to tell if one is within that margin. Signs are counted likewise. A percentage is null where the mean size is within the margin. Agreement between methods doesn't show that they're right.", "quantities": [{"quantity": "the Ga 2p shift of the defect's own Ga, or else of the one whose bonds it changes most, or if our count of bonds finds none, of the one within 5.5 Å that has the largest initial-state shift, against its own site in the perfect crystal (or, if it's on none, the mean of the sites), in eV", "methods_and_checks": ["Each is a ΔSCF shift in VASP, with a whole core hole, on r²SCAN's structure in a cell of 156 sites, and is positive for a higher binding energy. A small v is a vacancy. This method missed its lab check: r²SCAN's shifts of hosts' atoms were a mean 56% off those measured for the same bonds at surfaces, at interfaces and in films, mostly too large at charged defects and too small at neutral ones, and its shifts of guests were 89% off. That of Si–H in silicon had the wrong sign, and no metal's line was checked."], "members": [{"member": "v_N–H_i(+2)", "note": "The Ga is on or near a site of its own, 2.3 Å from the nearest part of the defect, and has 3 N at 1.88 Å. The H fills the vacancy, so this is simply H on that site.", "r²SCAN": 1.53, "HSE06": 1.6, "PBEsol": 1.45}, {"member": "v_N–H_i(0)", "note": "The Ga is on or near a site of its own, 1.8 Å from the nearest part of the defect, and has 3 N at 1.97 to 2.06 Å and 1 Ga at 2.70 Å. Another Ga shifts the other way, by +0.32 eV in r²SCAN.", "r²SCAN": -0.38, "HSE06": -0.36, "PBEsol": -0.36}], "agreement": {"margin": 0.1, "all methods": {"on_each_member's_sign": {"agree": 2, "disagree": 0}, "on_each_pair's_order": {"agree": 1, "disagree": 0}}, "HSE06 against r²SCAN": {"on_each_member's_sign": {"agree": 2, "disagree": 0}, "on_each_pair's_order": {"agree": 1, "disagree": 0}, "mean_difference": 0.045, "mean_absolute_difference_as_percent_of_the_mean_size": 4.7, "mean_absolute_difference_in_changes_between_members_as_percent_of_their_mean_size": 2.6}, "PBEsol against r²SCAN": {"on_each_member's_sign": {"agree": 2, "disagree": 0}, "on_each_pair's_order": {"agree": 1, "disagree": 0}, "mean_difference": -0.03, "mean_absolute_difference_as_percent_of_the_mean_size": 5.2, "mean_absolute_difference_in_changes_between_members_as_percent_of_their_mean_size": 5.2}}}, {"quantity": "the N 1s shift of any N that is bonded to H, or else of the defect's own N, or else of the one whose bonds it changes most, or if our count of bonds finds none, of the one within 5.5 Å that has the largest initial-state shift, against its own site in the perfect crystal (or, if it's on none, the mean of the sites), in eV", "methods_and_checks": ["Each is a ΔSCF shift in VASP, with a whole core hole, on r²SCAN's structure in a cell of 156 sites, and is positive for a higher binding energy. A small v is a vacancy. This method missed its lab check: r²SCAN's shifts of hosts' atoms were a mean 56% off those measured for the same bonds at surfaces, at interfaces and in films, mostly too large at charged defects and too small at neutral ones, and its shifts of guests were 89% off. That of Si–H in silicon had the wrong sign, and no metal's line was checked."], "members": [{"member": "v_N–H_i(+2)", "note": "The N is on or near a site of its own, 3.2 Å from the nearest part of the defect, and has 4 Ga at 1.88 to 2.00 Å. It was chosen for its initial-state shift. The H fills the vacancy, so this is simply H on that site.", "r²SCAN": 0.97, "HSE06": 1.0, "PBEsol": 0.94}, {"member": "v_N–H_i(0)", "note": "The N is on or near a site of its own, 3.3 Å from the nearest part of the defect, and has 4 Ga at 1.92 to 1.96 Å. It was chosen for its initial-state shift. Another N's initial-state shift in r²SCAN is the other way, +0.28 eV against this one's -0.30.", "r²SCAN": -0.37, "HSE06": -0.38, "PBEsol": -0.35}], "agreement": {"margin": 0.1, "all methods": {"on_each_member's_sign": {"agree": 2, "disagree": 0}, "on_each_pair's_order": {"agree": 1, "disagree": 0}}, "HSE06 against r²SCAN": {"on_each_member's_sign": {"agree": 2, "disagree": 0}, "on_each_pair's_order": {"agree": 1, "disagree": 0}, "mean_difference": 0.01, "mean_absolute_difference_as_percent_of_the_mean_size": 3.0, "mean_absolute_difference_in_changes_between_members_as_percent_of_their_mean_size": 3.0}, "PBEsol against r²SCAN": {"on_each_member's_sign": {"agree": 2, "disagree": 0}, "on_each_pair's_order": {"agree": 1, "disagree": 0}, "mean_difference": -0.005, "mean_absolute_difference_as_percent_of_the_mean_size": 3.7, "mean_absolute_difference_in_changes_between_members_as_percent_of_their_mean_size": 3.7}}}]}